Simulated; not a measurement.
{"formula": "Ba4HfN4", "space_group": "P-1", "property": "effective masses", "method": {"name": "r²SCAN without spin–orbit coupling or phonons, as the bare bands' conductivity masses, averaged over each edge's carriers at 300 K", "program": "The DFT code and BoltzTraP2 26.3.1", "known_error": "In our tests against HSE06 with spin–orbit coupling, r²SCAN's mean masses were 8% off for the electrons of 12 semiconductors and 13% off for the holes of nine, which were mostly too light."}, "notes": ["A carrier's mass is the harmonic mean over directions.", "The distance to the next band is the least at one k-point, among the states within 0.1 eV of the edge.", "Coordinates of k are in the reciprocal axes of the conventional cell.", "The remaining notes are on the crystal's structure and ground state.", "The gap in r²SCAN is typically 20 to 30% too narrow, by our tests."], "structure": {"cell": {"a": 6.832, "b": 6.849, "c": 9.959, "alpha": 71.66, "beta": 78.72, "gamma": 65.77}, "sites": [["Ba", "2i", 0.2135, 0.477, 0.1189], ["Ba", "2i", 0.2383, 0.9197, 0.3395], ["Ba", "2i", 0.2445, 0.2623, 0.5363], ["Ba", "2i", 0.2829, 0.0068, 0.9381], ["Hf", "2i", 0.279, 0.6589, 0.7424], ["N", "2i", 0.0369, 0.8267, 0.872], ["N", "2i", 0.1118, 0.6789, 0.5807], ["N", "2i", 0.4449, 0.3484, 0.8731], ["N", "2i", 0.4853, 0.8304, 0.6845]], "relaxed_in": "r²SCAN", "starting_structure": "a guess, made by putting other elements into a known structure and scaling its cell"}, "values": {"electron_mass_mₑ": 0.82, "electron_masses_by_direction_mₑ": {"at 29° from the normal to the bc plane": 0.51, "at 16° from b": 0.71, "at 11° from [1−11]": 4.0}, "electron_density_of_states_mass_mₑ": 1.3, "effective_density_of_conduction_states_at_300_K_per_cm3": 3.9e+19, "conduction_bottom_at": "zone-boundary point k = (0.5, 0.5, 0)", "distance_to_the_next_conduction_band_eV": 0.32, "hole_mass_mₑ": 1.3, "hole_masses_by_direction_mₑ": {"at 18° from [01−1]": 0.95, "at 15° from [110]": 0.99, "at 24° from [1−1−1]": 4.0}, "hole_density_of_states_mass_mₑ": 1.4, "effective_density_of_valence_states_at_300_K_per_cm3": 4.2e+19, "valence_top_at": "zone-boundary point k = (0.5, 0.5, 0)", "distance_to_the_next_valence_band_eV": 0.21}, "ground_state": {"method": "r²SCAN", "program": "dft", "energy_above_hull_meV_per_atom": 17, "magnetic_order": "none"}, "run_times": {"this_property": ["r²SCAN single point with band energies, 5 runs (18 atoms, 24 k-points): from 14 s (bands at 71 k-points) to 31 s (bands at 320 k-points) on 16 vCPUs (AMD EPYC), summing to 2.1 min.", "r²SCAN single point with band energies (18 atoms, 24 k-points, bands at 1 k-point): 15 s on 4 vCPUs (AMD EPYC).", "BoltzTraP2, band interpolation and Boltzmann transport (18 atoms, 5 bands, 579 irreducible k-points): 9 s on 4 vCPUs (AMD EPYC).", "Together these used 36 vCPU-minutes."]}}